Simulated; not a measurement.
{"subject": "Diffusion of O as an interstitial along the coincidence interface of NiAl(110) with Ta-terminated WC-type TaN(0001)", "series": ["Interstitials diffusing along the coincidence interface of NiAl(110) with Ta-terminated WC-type TaN(0001), in which the moving element changes", "Diffusion of O as an interstitial along interfaces of NiAl (CsCl type), in which the liner or cap changes"], "method": "Plane-wave PAW r²SCAN, at a cutoff of 540 eV, with no spin–orbit coupling, zero-point energy, tunnelling or entropy. The periodic cell has 296 sites and one defect, 11.8 Å from its images. Its size is fixed, as are the atoms at its second interface, 12.5 Å away through the NiAl and 11.0 Å on the other side. The perfect crystal's cell has 128 sites, and meshes that are about as dense. A learned potential proposed the defect's forms and the hops between them, some of several atoms at once, from 4.5 Å into the NiAl, where heights are negative, to 1.0 Å beyond the interface. The guest wasn't tried on the sites of the TaN or inside that, where it may lie lower. An optimiser of ours then relaxed on r²SCAN's forces the forms that might be lowest, and the forms and saddles of the lowest routes, aiming at 0.03 eV/Å, on 3 k-points and with a Gaussian smearing of 0.25 eV. Those runs had no spin. For some lesser hop it found only a path that stays under the route's top, and no saddle. Hops in which atoms pass from site to site in a ring round the cell, or that take an antisite about half its width from the rest of the defect, were left out. Each relaxed hop was traced from end to end, in steps that move no atom by more than about 1 Å, so a short one may have no points but its ends and its top. No frequencies were calculated. Each energy is a single point on 17 k-points, with a search for lower electronic states, extrapolated from a smearing of 0.15 eV. There the program solves a few k-points and interpolates to the rest, and the search's trials take a coarser mesh. The other methods are such single points on r²SCAN's deciding structures, on 17 k-points, scaled to their own volume of NiAl: PBEsol (510 eV, lengths × 0.9993) and RPBE (510 eV, lengths × 1.0186). Lengths, charges and moments are r²SCAN's. A route is a chain of hops that carries O on without end, at least partly along the named direction, and its migration barrier is its highest point over that defect's lowest form. Each migration barrier counts from the lowest state in its own cell, so where the interface binds the mover it can have a higher one than the crystal and still carry more.", "known_errors": "In random cases without a gap, a second search, twice as hard and on another potential, changed the easiest direction's value by 0.03 eV on average (2% of the mean value), and by over 0.1 eV in 4 of 32, and the other direction's by 0.02 eV on average (1% of the mean value), and by over 0.1 eV in 3 of 32. In tests, mostly of metals' grain boundaries, a new search in a cell of about twice the area changed the easiest direction's value by 0.15 eV on average (8% of the mean value), and by over 0.1 eV in 7 of 12, and the other direction's by 0.13 eV on average (6% of the mean value), and by over 0.1 eV in 3 of 11. One ordered boundary or interface at 0 K isn't a real one, which is more disordered and has many routes.", "lab_check": "This sort missed its lab check, of activation energies along wires' interfaces. Differences between liners or caps were off by 0.39 eV, or 128% of their measured size. Real liners and caps are often amorphous, and ours are crystals.", "clean_interface": {"method": "r²SCAN", "surface_cells_of_wire_and_partner": [13, 20], "angle_between_their_shortest_lattice_vectors_deg": 16.1, "wire_strain_percent": 0, "partner_principal_strains_percent": [1.5, -0.6], "wire_thickness_A": 12.5, "partner_thickness_A": 11.0, "wire_atoms_in_a_full_layer": 26, "wire_atoms_added_at_the_interface": 0, "wires_outer_layers": [{"atoms": 26, "spacing_from_the_partners_first_layer_A": 2.31}], "pairs_across_the_interface": {"Al-N": {"shortest_A": 3.79}, "Al-Ta": {"shortest_A": 2.63, "within_3.49_A": {"pairs_per_nm2": 24.5, "mean_A": 2.92}}, "Ni-N": {"shortest_A": 3.62}, "Ni-Ta": {"shortest_A": 2.47, "within_3.53_A": {"pairs_per_nm2": 26.5, "mean_A": 2.9}}}, "work_of_separation_J_m2": 4.13, "work_of_parting_one_layer_within_the_wire_J_m2": 3.11, "found_by": "learned potentials' searches over translations and the number of the wire's formula units, with the lowest forms relaxed in r²SCAN. The orientation and termination were chosen, and the interface was kept sharp."}, "in_the_perfect_crystal": [{"defect": "O as an interstitial", "searched": {"PET-MAD": {"starts": 19, "forms": 1, "paths": 5}, "r²SCAN": {"forms": 2, "paths": 1, "further_tops_looked_at": 1}}, "forms": [{"form": "A", "O": {"neighbours_A": {"Al": [1.77, 1.77], "Ni": [1.92, 1.92]}, "next_atom_beyond_those_A": 2.62, "Voronoi_volume_A3": 8.4, "Bader_charge_e": -1.6}, "over_the_lowest_form_eV": {"r²SCAN": 0.0}}, {"form": "B", "O": {"neighbours_A": {"Al": [1.73, 1.73], "Ni": [2.14, 2.14, 2.23, 2.23]}, "next_atom_beyond_those_A": 3.18, "Voronoi_volume_A3": 8.2, "Bader_charge_e": -1.6}, "over_the_lowest_form_eV": {"r²SCAN": 0.06}}], "main_hops": [{"hop": 1, "between_forms": ["B", "B"], "atoms_that_move_A": [["O", 2.03]], "O_at_the_top": {"neighbours_A": {"Al": [1.73, 1.73], "Ni": [2.14, 2.14, 2.23, 2.23]}, "next_atom_beyond_those_A": 3.18, "Voronoi_volume_A3": 8.2, "Bader_charge_e": -1.6}, "top": "Its higher end, as no barrier was found between the two.", "top_over_its_two_ends_eV": {"r²SCAN": [0.0, 0.0]}, "top_over_the_lowest_form_eV": {"r²SCAN": 0.06}}], "lowest_route_in_any_direction": {"hops_in_a_repeat": 2, "repeat_A": 2.86, "highest_hop": 1, "migration_barrier_eV": {"r²SCAN": 0.06, "PBEsol": 0.15, "RPBE": 0.09}}}], "at_the_interface": [{"defect": "O as an interstitial", "searched": {"PET-MAD": {"starts": 224, "forms": 62, "paths": 432}, "r²SCAN": {"forms": 21, "paths": 20, "further_tops_looked_at": 3}}, "forms": [{"form": "A", "O": {"height_A": 0.02, "neighbours_A": {"Al": [1.85], "Ta": [2.06, 2.09, 2.1], "Ni": [2.08]}, "next_atom_beyond_those_A": 2.6, "Voronoi_volume_A3": 9.8}, "over_the_lowest_form_eV": {"r²SCAN": 0.0}}, {"form": "B", "O": {"height_A": 0.0, "neighbours_A": {"Al": [1.85, 2.09], "Ta": [2.07, 2.09, 2.12]}, "next_atom_beyond_those_A": 2.62, "Voronoi_volume_A3": 9.5}, "over_the_lowest_form_eV": {"r²SCAN": 0.01}}, {"form": "C", "O": {"height_A": -0.03, "neighbours_A": {"Al": [1.85], "Ta": [2.07, 2.1, 2.12], "Ni": [2.11]}, "next_atom_beyond_those_A": 2.64, "Voronoi_volume_A3": 9.9}, "over_the_lowest_form_eV": {"r²SCAN": 0.07}}, {"form": "D", "O": {"height_A": 0.13, "neighbours_A": {"Al": [1.75], "Ta": [2.02, 2.03, 2.04]}, "next_atom_beyond_those_A": 2.52, "Voronoi_volume_A3": 10.0}, "over_the_lowest_form_eV": {"r²SCAN": 0.46}}, {"form": "E", "O": {"height_A": 0.05, "neighbours_A": {"Al": [1.92], "Ni": [1.93], "Ta": [2.06, 2.06, 2.1]}, "next_atom_beyond_those_A": 2.61, "Voronoi_volume_A3": 9.3}, "over_the_lowest_form_eV": {"r²SCAN": 0.49}}, {"form": "F", "O": {"height_A": 0.16, "neighbours_A": {"Al": [1.74], "Ta": [2.01, 2.01, 2.04]}, "next_atom_beyond_those_A": 2.51, "Voronoi_volume_A3": 9.8}, "over_the_lowest_form_eV": {"r²SCAN": 0.62}}, {"form": "G", "O": {"height_A": 0.47, "neighbours_A": {"Al": [1.84], "Ta": [1.97, 1.99, 2.05]}, "next_atom_beyond_those_A": 2.73, "Voronoi_volume_A3": 10.2}, "over_the_lowest_form_eV": {"r²SCAN": 0.95}}, {"form": "H", "O": {"height_A": 0.43, "neighbours_A": {"Ta": [1.98, 1.99, 2.03], "Ni": [2.01]}, "next_atom_beyond_those_A": 2.64, "Voronoi_volume_A3": 10.1}, "over_the_lowest_form_eV": {"r²SCAN": 1.21}}, {"form": "I", "O": {"height_A": 0.37, "neighbours_A": {"Ni": [1.89], "Ta": [1.98, 2.0, 2.03]}, "next_atom_beyond_those_A": 2.45, "Voronoi_volume_A3": 9.8}, "over_the_lowest_form_eV": {"r²SCAN": 1.21}}, {"form": "J", "O": {"height_A": 0.28, "neighbours_A": {"Al": [1.93], "Ta": [2.0, 2.05, 2.09], "Ni": [2.2]}, "next_atom_beyond_those_A": 2.64, "Voronoi_volume_A3": 9.7}, "over_the_lowest_form_eV": {"r²SCAN": 1.24}}], "main_hops": [{"hop": 1, "between_forms": ["G", "E"], "atoms_that_move_A": [["O", 1.81]], "O_at_the_top": {"height_A": -0.06, "neighbours_A": {"Al": [1.85], "Ta": [2.02, 2.07], "Ni": [2.05]}, "next_atom_beyond_those_A": 2.43, "Voronoi_volume_A3": 9.7}, "top_over_its_two_ends_eV": {"r²SCAN": [0.91, 1.37]}, "top_over_the_lowest_form_eV": {"r²SCAN": 1.86}}, {"hop": 2, "between_forms": ["F", "J"], "atoms_that_move_A": [["O", 1.59]], "O_at_the_top": {"height_A": 0.25, "neighbours_A": {"Al": [1.77], "Ta": [1.94, 1.95]}, "next_atom_beyond_those_A": 2.57, "Voronoi_volume_A3": 10.5}, "top_over_its_two_ends_eV": {"r²SCAN": [1.27, 0.66]}, "top_over_the_lowest_form_eV": {"r²SCAN": 1.9}}, {"hop": 3, "between_forms": ["F", "I"], "atoms_that_move_A": [["O", 1.75]], "O_at_the_top": {"height_A": -0.31, "neighbours_A": {"Al": [1.88, 1.99], "Ni": [1.92], "Ta": [2.11, 2.16]}, "next_atom_beyond_those_A": 2.76, "Voronoi_volume_A3": 9.2}, "top_over_its_two_ends_eV": {"r²SCAN": [1.29, 0.7]}, "top_over_the_lowest_form_eV": {"r²SCAN": 1.91}}, {"hop": 4, "between_forms": ["D", "H"], "atoms_that_move_A": [["O", 1.73]], "O_at_the_top": {"height_A": -0.01, "neighbours_A": {"Al": [1.87], "Ni": [2.0], "Ta": [2.01, 2.07]}, "next_atom_beyond_those_A": 2.47, "Voronoi_volume_A3": 10.0}, "top_over_its_two_ends_eV": {"r²SCAN": [1.52, 0.77]}, "top_over_the_lowest_form_eV": {"r²SCAN": 1.98}}], "lowest_route_along_[001]": {"hops_in_a_repeat": 20, "repeat_A": {"[001]": 22.91, "[1-10]": 4.05}, "highest_hop": 4, "migration_barrier_eV": {"r²SCAN": 1.98, "PBEsol": 1.9, "RPBE": 1.76}}, "lowest_route_along_[1-10]": {"hops_in_a_repeat": 20, "repeat_A": {"[001]": 22.91, "[1-10]": 4.05}, "highest_hop": 4, "migration_barrier_eV": {"r²SCAN": 1.98, "PBEsol": 1.9, "RPBE": 1.76}}}], "result": {"in the perfect crystal": {"migration_barrier_eV": {"r²SCAN": 0.06, "PBEsol": 0.15, "RPBE": 0.09}}, "along [001]": {"migration_barrier_eV": {"r²SCAN": 1.98, "PBEsol": 1.9, "RPBE": 1.76}}, "along [1-10]": {"migration_barrier_eV": {"r²SCAN": 1.98, "PBEsol": 1.9, "RPBE": 1.76}}, "segregation_energy_eV_negative_if_bound": {"r²SCAN": -2.54, "PBEsol": -2.48, "RPBE": -2.24}, "easiest_top_over_the_lowest_state_in_the_perfect_crystal_eV": {"r²SCAN": -0.56, "PBEsol": -0.58, "RPBE": -0.48}, "easiest_direction_less_the_perfect_crystal_eV": {"r²SCAN": 1.92, "PBEsol": 1.75, "RPBE": 1.67}, "agreement": "The methods agree on the sign. In r²SCAN, PBEsol and RPBE the migration barrier is higher along the interface. They span 0.25 eV, or 13% of the largest.", "with_the_segregation_energy_counted": {"about": "That difference plus the segregation energy is the change in the activation energy of the flux that this defect carries, while it's dilute and in equilibrium with the perfect crystal. A strongly bound one soon fills its sites, and then gains less. Another defect may carry more.", "easiest_direction_less_the_perfect_crystal_eV": {"r²SCAN": -0.62, "PBEsol": -0.73, "RPBE": -0.57}, "agreement": "The methods agree on the sign. In r²SCAN, PBEsol and RPBE that flux has a lower activation energy along the interface. They span 0.16 eV, or 22% of the largest."}, "log10_rates": {"about": "The common logarithm of (kT/h) exp(−E/kT), per second, with that migration barrier as E. The prefactor is assumed, and entropies and correlation are left out, so it may be off by a few powers of ten. It's for a defect that is already there.", "at_100_C": {"easiest direction": {"r²SCAN": -13.9, "PBEsol": -12.8, "RPBE": -10.9, "spread": 3.0}, "perfect crystal": {"r²SCAN": 12.1, "PBEsol": 10.9, "RPBE": 11.7, "spread": 1.2}}, "at_400_C": {"easiest direction": {"r²SCAN": -1.7, "PBEsol": -1.1, "RPBE": -0.0, "spread": 1.7}, "perfect crystal": {"r²SCAN": 12.7, "PBEsol": 12.0, "RPBE": 12.5, "spread": 0.7}}}}, "structures": {"of": "O as an interstitial, at the interface, relaxed in r²SCAN", "cell_A": [[-8.5906, 8.0993, 0.0], [-5.7271, -12.149, 0.0], [-0.0582, 0.4346, 23.472]], "interface_at_z_A": 11.74, "symbols": "Ni Al Ni Al Ni Al Ni Al Ni Al Ni Al Ni Al Ni Al Ni Al Ni Al Ni Al Ni Al Ni Al N N N N N N N N N N N N N N N N N N N N Ta Ta Ta Ta Ta Ta Ta Ta Ta Ta Ta Ta Ta Ta Ta Ta Ta Ta Ta Ta Ni Al Ni Al Ni Al Ni Al Ni Al Ni Al Ni Al Ni Al Ni Al Ni Al Ni Al Ni Al Ni Al Ni Al Ni Al Ni Al Ni Al Ni Al Ni Al Ni Al Ni Al Ni Al Ni Al Ni Al Ni Al Ni Al Ni Al Ni Al Ni Al Ni Al Ni Al Ni Al Ni Al Ni Al Ni Al Ni Al Ni Al Ni Al Ni Al Ni Al Ni Al Ni Al Ni Al Ni Al Ni Al Ni Al Ni Al Ni Al Ni Al Ni Al Ni Al Ni Al Ni Al Ni Al Ni Al Ni Al Ni Al Ni Al Ni Al Ni Al Ni Al Ni Al Ni Al Ni Al Ni Al Ta Ta Ta Ta Ta Ta Ta Ta Ta Ta Ta Ta Ta Ta Ta Ta Ta Ta Ta Ta N N N N N N N N N N N N N N N N N N N N Ta Ta Ta Ta Ta Ta Ta Ta Ta Ta Ta Ta Ta Ta Ta Ta Ta Ta Ta Ta N N N N N N N N N N N N N N N N N N N N Ta Ta Ta Ta Ta Ta Ta Ta Ta Ta Ta Ta Ta Ta Ta Ta Ta Ta Ta Ta O", "lowest_form_A": [[2.24, 0.24, 0.31], [3.98, 1.94, 0.38], [2.59, 3.9, 0.33], [3.86, 6.14, 0.37], [5.13, -3.79, 0.32], [6.63, -1.96, 0.76], [5.72, 0.19, 0.23], [6.76, 2.29, 0.41], [5.4, 4.26, 0.3], [6.88, 6.43, 0.41], [5.15, 8.22, 0.25], [6.65, 10.15, 0.38], [7.6, -4.04, 0.21], [9.5, -2.37, 0.36], [8.22, -0.26, 0.26], [9.32, 2.02, 0.49], [8.16, 4.39, 0.48], [9.72, 6.19, 0.52], [8.35, 8.36, 0.34], [3.87, -1.6, 0.38], [10.76, -0.13, 0.26], [12.14, 1.88, 0.44], [10.86, 3.87, 0.51], [12.32, 5.94, 0.4], [13.75, 3.96, 0.28], [9.38, -5.87, 0.36], [4.22, 6.55, 20.05], [7.08, 7.33, 20.07], [3.52, 3.7, 20.08], [6.37, 4.5, 20.1], [9.24, 5.31, 20.11], [2.79, 0.86, 20.07], [5.66, 1.66, 20.1], [8.54, 2.48, 20.09], [11.43, 3.31, 20.09], [7.81, 10.17, 20.08], [4.94, -1.16, 20.11], [7.82, -0.34, 20.09], [10.7, 0.48, 20.05], [4.97, 9.37, 20.08], [9.96, 8.14, 20.08], [7.13, -3.19, 20.1], [9.97, -2.36, 20.05], [12.12, 6.14, 20.08], [9.26, -5.2, 20.05], [5.68, 12.22, 20.07], [3.76, 8.17, 21.52], [6.63, 8.91, 21.55], [3.02, 5.34, 21.52], [5.82, 6.12, 21.52], [8.69, 6.94, 21.54], [2.3, 2.49, 21.53], [5.16, 3.28, 21.54], [8.04, 4.05, 21.6], [10.93, 4.97, 21.6], [1.61, -0.35, 21.52], [4.39, 0.44, 21.56], [7.35, 1.25, 21.55], [10.27, 2.1, 21.53], [13.14, 2.91, 21.53], [3.75, -2.44, 21.5], [6.64, -1.56, 21.6], [9.51, -0.69, 21.48], [5.93, -4.38, 21.54], [8.85, -3.58, 21.54], [8.06, -6.39, 21.52], [2.39, 2.08, 2.34], [3.89, 4.11, 2.37], [10.94, -2.05, 2.35], [12.35, 0.02, 2.37], [5.18, -1.93, 2.58], [6.74, 0.09, 2.46], [5.36, 2.13, 2.43], [6.71, 4.19, 2.45], [5.3, 6.18, 2.38], [6.71, 8.24, 2.38], [5.2, 10.17, 2.38], [0.91, 0.07, 2.35], [8.15, -2.01, 2.54], [9.51, 0.0, 2.41], [8.1, 2.13, 2.54], [9.51, 4.13, 2.51], [8.17, 6.2, 2.49], [9.56, 8.21, 2.45], [2.43, -1.88, 2.38], [3.87, 0.13, 2.4], [10.86, 2.05, 2.5], [12.36, 4.05, 2.42], [10.98, 6.11, 2.51], [6.62, -4.01, 2.47], [8.01, -6.05, 2.4], [9.5, -4.06, 2.39], [2.41, 4.11, 4.38], [3.82, 6.15, 4.4], [10.96, 0.1, 4.42], [12.4, 2.09, 4.44], [5.26, 0.08, 4.47], [6.69, 2.1, 4.51], [5.27, 4.14, 4.46], [6.68, 6.17, 4.47], [5.25, 8.19, 4.37], [6.69, 10.21, 4.4], [13.82, 4.11, 4.4], [0.94, 2.1, 4.38], [8.12, 0.04, 4.48], [9.51, 2.1, 4.53], [8.1, 4.15, 4.53], [9.54, 6.16, 4.52], [8.12, 8.17, 4.44], [3.78, -1.92, 4.52], [2.38, 0.12, 4.38], [3.84, 2.11, 4.41], [10.95, 4.11, 4.49], [6.66, -6.0, 4.46], [5.21, -3.95, 4.52], [6.67, -1.94, 4.52], [8.09, -3.97, 4.45], [9.58, -1.96, 4.46], [10.99, -1.92, 6.45], [3.83, 8.19, 6.42], [10.99, 2.11, 6.49], [12.4, 4.15, 6.44], [5.24, 2.1, 6.49], [6.67, 4.14, 6.53], [5.24, 6.17, 6.47], [6.71, 8.18, 6.44], [5.27, 10.21, 6.44], [0.93, 0.1, 6.39], [8.08, -5.95, 6.4], [9.56, -3.95, 6.42], [8.11, 2.14, 6.56], [9.55, 4.15, 6.54], [8.12, 6.14, 6.55], [9.52, 8.2, 6.54], [2.35, -1.9, 6.51], [3.79, 0.09, 6.48], [2.38, 2.11, 6.39], [3.82, 4.13, 6.44], [10.98, 6.19, 6.51], [6.66, -3.93, 6.51], [5.23, -1.92, 6.57], [6.7, 0.1, 6.51], [8.13, -1.94, 6.51], [9.53, 0.1, 6.46], [10.94, 0.14, 8.39], [12.47, 2.15, 8.48], [11.08, 4.19, 8.52], [6.7, -5.89, 8.52], [5.19, 4.11, 8.52], [6.64, 6.1, 8.55], [5.32, 8.16, 8.38], [6.65, 10.18, 8.54], [13.8, 4.19, 8.38], [0.87, 2.17, 8.35], [8.15, -3.85, 8.48], [9.59, -1.88, 8.49], [8.12, 4.15, 8.6], [9.6, 6.17, 8.58], [8.08, 8.11, 8.58], [3.74, -1.96, 8.56], [2.23, 0.09, 8.44], [3.81, 2.08, 8.47], [2.4, 4.11, 8.43], [3.78, 6.14, 8.47], [5.27, -3.9, 8.59], [6.7, -1.86, 8.58], [5.27, 0.11, 8.49], [6.69, 2.13, 8.56], [8.17, 0.15, 8.57], [9.6, 2.19, 8.56], [11.43, 2.24, 10.72], [12.46, 4.35, 10.54], [11.12, 6.33, 10.67], [6.83, -3.63, 10.56], [4.74, 6.1, 10.74], [6.65, 7.81, 10.58], [5.37, 9.94, 10.7], [0.7, 0.06, 10.44], [8.18, -5.66, 10.51], [9.74, -3.83, 10.46], [8.38, -1.74, 10.6], [9.63, 0.44, 10.57], [8.3, 5.97, 10.61], [9.55, 8.2, 10.59], [7.92, 10.13, 10.69], [3.67, 0.04, 10.31], [2.17, 2.09, 10.21], [3.76, 3.93, 10.54], [10.9, -1.68, 10.6], [3.83, 8.22, 10.19], [5.01, -1.82, 10.74], [6.65, 0.02, 10.57], [5.37, 2.04, 10.61], [6.53, 4.29, 10.59], [8.01, 2.29, 10.64], [9.69, 4.01, 10.57], [3.76, 8.16, 12.82], [6.65, 9.01, 12.95], [3.06, 5.34, 12.86], [5.99, 6.14, 12.88], [8.76, 6.95, 12.92], [2.32, 2.53, 12.86], [5.21, 3.33, 12.89], [8.05, 4.11, 12.9], [10.89, 4.9, 12.9], [1.65, -0.37, 12.96], [4.54, 0.48, 12.91], [7.35, 1.27, 12.9], [10.13, 2.06, 12.87], [13.07, 2.86, 12.88], [3.76, -2.38, 12.93], [6.63, -1.62, 12.88], [9.47, -0.82, 12.92], [5.82, -4.42, 12.92], [8.67, -3.59, 12.89], [8.02, -6.47, 12.84], [4.26, 6.53, 14.32], [7.11, 7.36, 14.38], [3.51, 3.7, 14.33], [6.4, 4.51, 14.37], [9.25, 5.32, 14.36], [2.82, 0.88, 14.36], [5.68, 1.68, 14.35], [8.52, 2.48, 14.36], [11.38, 3.28, 14.34], [7.83, 10.18, 14.39], [4.97, -1.16, 14.36], [7.81, -0.36, 14.35], [10.67, 0.46, 14.32], [4.96, 9.37, 14.34], [9.96, 8.16, 14.39], [7.08, -3.2, 14.37], [9.96, -2.39, 14.34], [12.1, 6.12, 14.35], [9.24, -5.22, 14.32], [5.67, 12.19, 14.34], [3.76, 8.15, 15.74], [6.62, 8.97, 15.79], [3.04, 5.32, 15.75], [5.91, 6.13, 15.77], [8.77, 6.94, 15.79], [2.33, 2.49, 15.76], [5.19, 3.3, 15.77], [8.06, 4.1, 15.78], [10.92, 4.91, 15.78], [1.61, -0.34, 15.79], [4.48, 0.46, 15.78], [7.34, 1.27, 15.78], [10.2, 2.08, 15.76], [13.06, 2.89, 15.76], [3.76, -2.37, 15.8], [6.62, -1.56, 15.78], [9.49, -0.76, 15.77], [5.91, -4.41, 15.78], [8.77, -3.6, 15.76], [8.06, -6.43, 15.75], [4.24, 6.54, 17.2], [7.1, 7.34, 17.23], [3.52, 3.7, 17.21], [6.39, 4.5, 17.22], [9.25, 5.31, 17.23], [2.81, 0.87, 17.22], [5.67, 1.68, 17.22], [8.53, 2.48, 17.22], [11.4, 3.3, 17.22], [7.82, 10.18, 17.23], [4.96, -1.16, 17.23], [7.81, -0.35, 17.22], [10.68, 0.46, 17.2], [4.95, 9.37, 17.21], [9.96, 8.15, 17.23], [7.1, -3.18, 17.22], [9.96, -2.38, 17.2], [12.11, 6.12, 17.22], [9.25, -5.21, 17.2], [5.67, 12.21, 17.21], [3.76, 8.16, 18.64], [6.62, 8.96, 18.66], [3.04, 5.32, 18.64], [5.9, 6.12, 18.66], [8.77, 6.93, 18.67], [2.33, 2.49, 18.65], [5.19, 3.29, 18.66], [8.06, 4.1, 18.68], [10.92, 4.92, 18.68], [1.61, -0.35, 18.66], [4.48, 0.46, 18.67], [7.34, 1.27, 18.67], [10.21, 2.09, 18.66], [13.07, 2.9, 18.65], [3.76, -2.38, 18.66], [6.62, -1.56, 18.68], [9.49, -0.75, 18.64], [5.91, -4.4, 18.66], [8.77, -3.58, 18.65], [8.06, -6.42, 18.64], [2.85, 0.87, 11.75]], "top_of_the_easiest_route_A": [[2.24, 0.24, 0.31], [3.98, 1.94, 0.38], [2.59, 3.9, 0.33], [3.86, 6.14, 0.37], [5.13, -3.79, 0.32], [6.63, -1.96, 0.76], [5.72, 0.19, 0.23], [6.76, 2.29, 0.41], [5.4, 4.26, 0.3], [6.88, 6.43, 0.41], [5.15, 8.22, 0.25], [6.65, 10.15, 0.38], [7.6, -4.04, 0.21], [9.5, -2.37, 0.36], [8.22, -0.26, 0.26], [9.32, 2.02, 0.49], [8.16, 4.39, 0.48], [9.72, 6.19, 0.52], [8.35, 8.36, 0.34], [3.87, -1.6, 0.38], [10.76, -0.13, 0.26], [12.14, 1.88, 0.44], [10.86, 3.87, 0.51], [12.32, 5.94, 0.4], [13.75, 3.96, 0.28], [9.38, -5.87, 0.36], [4.22, 6.55, 20.05], [7.08, 7.33, 20.07], [3.52, 3.7, 20.08], [6.37, 4.5, 20.1], [9.24, 5.31, 20.11], [2.79, 0.86, 20.07], [5.66, 1.66, 20.1], [8.54, 2.48, 20.09], [11.43, 3.31, 20.09], [7.81, 10.17, 20.08], [4.94, -1.16, 20.11], [7.82, -0.34, 20.09], [10.7, 0.48, 20.05], [4.97, 9.37, 20.08], [9.96, 8.14, 20.08], [7.13, -3.19, 20.1], [9.97, -2.36, 20.05], [12.12, 6.14, 20.08], [9.26, -5.2, 20.05], [5.68, 12.22, 20.07], [3.76, 8.17, 21.52], [6.63, 8.91, 21.55], [3.02, 5.34, 21.52], [5.82, 6.12, 21.52], [8.69, 6.94, 21.54], [2.3, 2.49, 21.53], [5.16, 3.28, 21.54], [8.04, 4.05, 21.6], [10.93, 4.97, 21.6], [1.61, -0.35, 21.52], [4.39, 0.44, 21.56], [7.35, 1.25, 21.55], [10.27, 2.1, 21.53], [13.14, 2.91, 21.53], [3.75, -2.44, 21.5], [6.64, -1.56, 21.6], [9.51, -0.69, 21.48], [5.93, -4.38, 21.54], [8.85, -3.58, 21.54], [8.06, -6.39, 21.52], [2.39, 2.08, 2.34], [3.88, 4.1, 2.37], [10.93, -2.05, 2.35], [12.35, 0.01, 2.37], [5.17, -1.94, 2.58], [6.72, 0.08, 2.47], [5.34, 2.12, 2.43], [6.71, 4.18, 2.45], [5.3, 6.17, 2.37], [6.71, 8.23, 2.38], [5.19, 10.16, 2.38], [0.91, 0.06, 2.36], [8.14, -2.03, 2.54], [9.5, -0.01, 2.41], [8.08, 2.11, 2.54], [9.5, 4.11, 2.51], [8.16, 6.19, 2.49], [9.55, 8.2, 2.45], [2.43, -1.89, 2.38], [3.86, 0.13, 2.4], [10.85, 2.03, 2.5], [12.36, 4.03, 2.42], [10.97, 6.09, 2.52], [6.6, -4.03, 2.46], [8.01, -6.07, 2.4], [9.49, -4.07, 2.39], [2.4, 4.09, 4.38], [3.82, 6.13, 4.39], [10.95, 0.07, 4.41], [12.39, 2.06, 4.44], [5.24, 0.05, 4.49], [6.66, 2.08, 4.52], [5.26, 4.11, 4.46], [6.67, 6.15, 4.47], [5.25, 8.17, 4.37], [6.68, 10.19, 4.4], [13.81, 4.09, 4.4], [0.93, 2.08, 4.38], [8.09, 0.02, 4.49], [9.49, 2.07, 4.52], [8.08, 4.12, 4.53], [9.52, 6.13, 4.52], [8.11, 8.15, 4.45], [3.76, -1.95, 4.52], [2.37, 0.1, 4.39], [3.82, 2.08, 4.41], [10.94, 4.08, 4.49], [6.65, -6.02, 4.46], [5.2, -3.98, 4.51], [6.65, -1.97, 4.52], [8.08, -3.99, 4.45], [9.56, -1.99, 4.46], [10.98, -1.94, 6.43], [3.83, 8.15, 6.42], [10.98, 2.08, 6.48], [12.39, 4.11, 6.44], [5.2, 2.05, 6.52], [6.65, 4.09, 6.54], [5.22, 6.12, 6.47], [6.68, 8.13, 6.45], [5.26, 10.17, 6.44], [0.92, 0.06, 6.39], [8.08, -5.99, 6.4], [9.54, -3.98, 6.41], [8.08, 2.09, 6.56], [9.54, 4.1, 6.54], [8.1, 6.1, 6.54], [9.5, 8.15, 6.55], [2.33, -1.96, 6.51], [3.77, 0.04, 6.49], [2.36, 2.07, 6.41], [3.8, 4.09, 6.44], [10.96, 6.14, 6.5], [6.65, -3.97, 6.49], [5.2, -1.98, 6.56], [6.65, 0.05, 6.54], [8.1, -1.97, 6.51], [9.51, 0.06, 6.45], [10.92, 0.09, 8.36], [12.45, 2.09, 8.47], [11.06, 4.13, 8.51], [6.68, -5.95, 8.49], [5.16, 4.04, 8.53], [6.62, 6.06, 8.53], [5.29, 8.1, 8.41], [6.63, 10.1, 8.53], [13.8, 4.13, 8.39], [0.86, 2.09, 8.39], [8.13, -3.92, 8.45], [9.57, -1.94, 8.48], [8.11, 4.11, 8.59], [9.59, 6.12, 8.57], [8.06, 8.06, 8.6], [3.72, -2.0, 8.57], [2.22, 0.01, 8.44], [3.74, 1.98, 8.52], [2.36, 4.01, 8.4], [3.75, 6.1, 8.46], [5.26, -3.95, 8.57], [6.68, -1.89, 8.57], [5.17, 0.04, 8.57], [6.65, 2.07, 8.57], [8.16, 0.1, 8.55], [9.58, 2.14, 8.55], [11.41, 2.18, 10.7], [12.43, 4.31, 10.53], [11.12, 6.3, 10.66], [6.83, -3.67, 10.55], [4.73, 6.07, 10.76], [6.64, 7.74, 10.6], [5.32, 9.83, 10.7], [0.65, -0.08, 10.46], [8.07, -5.72, 10.46], [9.65, -3.92, 10.42], [8.35, -1.78, 10.6], [9.59, 0.41, 10.55], [8.34, 5.94, 10.62], [9.57, 8.18, 10.58], [7.87, 10.0, 10.7], [3.48, -0.11, 10.5], [2.0, 1.81, 10.4], [3.67, 4.03, 10.39], [10.85, -1.76, 10.63], [3.76, 8.14, 10.18], [5.09, -1.86, 10.69], [6.68, 0.0, 10.57], [5.38, 1.96, 10.65], [6.55, 4.29, 10.57], [7.98, 2.28, 10.63], [9.69, 3.96, 10.57], [3.78, 8.14, 12.83], [6.66, 9.02, 12.94], [3.06, 5.37, 12.88], [6.0, 6.12, 12.9], [8.76, 6.97, 12.91], [2.17, 2.51, 12.87], [5.36, 3.34, 12.95], [8.09, 4.12, 12.91], [10.9, 4.9, 12.89], [1.68, -0.32, 12.89], [4.58, 0.46, 12.89], [7.37, 1.27, 12.9], [10.15, 2.05, 12.87], [13.09, 2.86, 12.87], [3.77, -2.35, 12.9], [6.64, -1.62, 12.88], [9.49, -0.83, 12.92], [5.82, -4.4, 12.91], [8.68, -3.59, 12.89], [8.02, -6.48, 12.83], [4.28, 6.52, 14.33], [7.12, 7.37, 14.38], [3.53, 3.7, 14.32], [6.43, 4.53, 14.41], [9.26, 5.33, 14.36], [2.84, 0.9, 14.33], [5.71, 1.7, 14.37], [8.54, 2.48, 14.37], [11.39, 3.28, 14.33], [7.84, 10.2, 14.36], [4.98, -1.14, 14.34], [7.82, -0.36, 14.35], [10.68, 0.46, 14.32], [4.97, 9.37, 14.34], [9.96, 8.18, 14.38], [7.08, -3.2, 14.37], [9.97, -2.39, 14.35], [12.1, 6.12, 14.34], [9.22, -5.22, 14.35], [5.68, 12.2, 14.33], [3.77, 8.16, 15.74], [6.63, 8.98, 15.79], [3.06, 5.32, 15.76], [5.92, 6.14, 15.78], [8.78, 6.95, 15.79], [2.33, 2.49, 15.76], [5.2, 3.3, 15.79], [8.07, 4.11, 15.8], [10.92, 4.91, 15.78], [1.62, -0.34, 15.76], [4.49, 0.47, 15.77], [7.35, 1.27, 15.79], [10.21, 2.08, 15.76], [13.07, 2.89, 15.76], [3.77, -2.36, 15.78], [6.63, -1.56, 15.78], [9.5, -0.76, 15.77], [5.91, -4.4, 15.78], [8.77, -3.6, 15.77], [8.05, -6.43, 15.76], [4.24, 6.54, 17.2], [7.11, 7.35, 17.23], [3.53, 3.7, 17.2], [6.4, 4.51, 17.23], [9.26, 5.32, 17.23], [2.81, 0.87, 17.21], [5.68, 1.68, 17.23], [8.54, 2.48, 17.23], [11.4, 3.3, 17.21], [7.82, 10.19, 17.22], [4.96, -1.15, 17.22], [7.82, -0.35, 17.22], [10.69, 0.46, 17.2], [4.96, 9.37, 17.21], [9.97, 8.15, 17.23], [7.1, -3.18, 17.22], [9.97, -2.38, 17.2], [12.12, 6.13, 17.22], [9.25, -5.21, 17.2], [5.68, 12.21, 17.2], [3.77, 8.16, 18.64], [6.62, 8.97, 18.66], [3.05, 5.33, 18.64], [5.91, 6.13, 18.66], [8.77, 6.93, 18.67], [2.33, 2.49, 18.65], [5.19, 3.29, 18.67], [8.06, 4.1, 18.68], [10.92, 4.92, 18.68], [1.62, -0.35, 18.65], [4.48, 0.46, 18.67], [7.34, 1.27, 18.67], [10.21, 2.09, 18.66], [13.07, 2.9, 18.65], [3.76, -2.38, 18.66], [6.63, -1.56, 18.68], [9.49, -0.75, 18.64], [5.91, -4.4, 18.66], [8.78, -3.58, 18.65], [8.06, -6.42, 18.64], [3.88, 2.74, 11.72]]}, "run_times": ["search for forms and paths on the learned potential PET-MAD (297 atoms): 20,206 s on 16 vCPUs (AMD EPYC).", "r²SCAN relaxations of forms, paths and saddles in the DFT code, 51 runs (297 atoms): 236 to 4,190 s each on 16 vCPUs (AMD EPYC, AMD EPYC 9755, Intel Xeon, Intel Xeon 6975P-C).", "search for forms and paths on the learned potential PET-MAD, 10 runs (129 to 297 atoms): 3 to 4,181 s each on 8 vCPUs (AMD EPYC, Intel Xeon).", "r²SCAN relaxations of forms, paths and saddles in the DFT code, in which at least one calculation stopped for want of memory: 3,998 s on 16 vCPUs (Intel Xeon).", "r²SCAN relaxations of forms, paths and saddles in the DFT code (297 atoms): 4,981 s on 32 vCPUs (Intel Xeon).", "r²SCAN single point, with a search for lower electronic states, in the DFT code, 15 runs (296 to 297 atoms): 101 to 126 s each on one H100.", "PBEsol stresses of the perfect crystal, for its lattice, in the DFT code (2 atoms): 5 s on 16 vCPUs (AMD EPYC).", "PBEsol single point, with a search for lower electronic states, in the DFT code, 4 runs (296 to 297 atoms): 46 to 53 s each on one H100.", "RPBE stresses of the perfect crystal, for its lattice, in the DFT code (2 atoms): 7 s on 16 vCPUs (AMD EPYC).", "RPBE single point, with a search for lower electronic states, in the DFT code, 4 runs (296 to 297 atoms): 49 to 58 s each on one H100.", "r²SCAN relaxations of forms, paths and saddles in the DFT code, 3 runs (129 atoms): 312 to 337 s each on 8 vCPUs (AMD EPYC, Intel Xeon).", "r²SCAN single point, with a search for lower electronic states, in the DFT code, 2 runs (129 atoms): 263 to 410 s each on 16 vCPUs (AMD EPYC).", "PBEsol single point, with a search for lower electronic states, in the DFT code, 2 runs (129 atoms): 84 to 278 s each on 16 vCPUs (AMD EPYC, Intel Xeon).", "RPBE single point, with a search for lower electronic states, in the DFT code, 2 runs (129 atoms): 108 to 128 s each on 16 vCPUs (AMD EPYC, AMD EPYC 9R45).", "r²SCAN single point, with a search for lower electronic states, in the DFT code (128 atoms): 32 s on one H200.", "PBEsol single point, with a search for lower electronic states, in the DFT code (128 atoms): 19 s on one H200.", "RPBE single point, with a search for lower electronic states, in the DFT code (128 atoms): 20 s on one H200."]}